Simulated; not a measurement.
{"formula": "SrAg2In2", "space_group": "Pnma", "property": "plasma frequency and Fermi velocity", "method": {"name": "r²SCAN", "program": "The DFT code and BoltzTraP2 26.3.1", "known_error": "In our tests on 28 metals, its plasma frequencies missed the measured ones by 13% in the median and were mostly too high, most of all in the magnets Fe and FeSn, at 1.7 and 2.6 times the measured."}, "notes": ["BoltzTraP2 interpolated the bands from 3520 irreducible k-points. The sums over the Fermi surface are at 300 K, without spin–orbit coupling. The plasma frequency is Drude's, unscreened. All electrons are taken to have one mean free path λ, which isn't calculated. Correlations that make electrons heavier are left out."], "structure": {"cell": {"a": 8.702, "b": 4.654, "c": 12.447}, "sites": [["Sr", "4c", 0.2155, 0.25, 0.1694], ["Ag", "4c", 0.4112, 0.25, 0.487], ["Ag", "4c", 0.4894, 0.25, 0.83], ["In", "4c", 0.0988, 0.25, 0.4496], ["In", "4c", 0.1562, 0.25, 0.8622]], "relaxed_in": "r²SCAN", "starting_structure": "a guess, made by putting other elements into another crystal's structure, and relaxing or resizing it with learned potentials"}, "values": {"plasma_frequency_eV": 3.71, "rms_fermi_velocity_1e5_m_per_s": 5.18, "resistivity_times_mean_free_path_1e-16_ohm_m2": 20.5, "lowest_plasma_frequency_eV": 2.94, "highest_plasma_frequency_eV": 4.53, "resistivity_times_mean_free_path_along_best_axis_1e-16_ohm_m2": 14.3, "resistivity_times_mean_free_path_along_worst_axis_1e-16_ohm_m2": 31.0}, "ground_state": {"method": "r²SCAN", "program": "dft", "energy_above_hull_meV_per_atom": 25, "magnetic_order": "none"}, "notes_on_the_results": {"notes": ["The plasma frequency is 4.53 eV along b, 3.48 along a and 2.94 along c, with a root mean square of 3.71. On their own k-mesh, these sums have 0.50 states per eV and atom at the Fermi level.", "The resistivity times λ is 14.3 × 10⁻¹⁶ Ω m² along b, 22.6 along a and 31.0 along c, with a harmonic mean of 20.5."]}, "run_times": {"this_property": ["r²SCAN single point with band energies, 16 runs (20 atoms, 108 k-points): from 26 s (bands at 90 k-points) to 3.7 min (bands at 704 k-points) on 16 vCPUs, summing to 30 min.", "BoltzTraP2, band interpolation and Boltzmann transport, 5 runs (20 atoms): from 5 s (10 bands, 36 irreducible k-points) to 21 s (12 bands, 1,280 irreducible k-points) on 4 vCPUs (AMD EPYC), summing to 45 s.", "BoltzTraP2, band interpolation and Boltzmann transport (20 atoms, 12 bands, 3,520 irreducible k-points): 42 s on 32 vCPUs (Intel Xeon).", "Together these used 8.4 vCPU-hours."]}}